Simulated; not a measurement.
{"formula": "Rb2HfAs2S6", "space_group": "P-3", "property": "band gap", "method": {"name": "HSE06, without phonons or spin–orbit coupling, but for the values that name the coupling", "program": "dft", "known_error": "In our tests on 150 semiconductors to which it gave 1 to 4 eV, HSE06 missed the measured gap by 0.3 eV on average, and was up to about 1 eV too narrow in ionic ones."}, "notes": ["HSE06's band edges were sought on its k-mesh, at points where the ground state's bands lie at or near their edges, and where its own levels pointed to a narrower gap. So a place that symmetry doesn't fix is usually taken from those bands, and is only rough.", "The change that spin–orbit coupling makes to the gap is from HSE06 made self-consistent with it.", "Coordinates of k are in the reciprocal axes of the conventional cell."], "values": {"band_gap_eV": 2.65, "gap_type": "indirect", "valence_top_at": "near k = (0.35, −0.16, 0.31)", "conduction_bottom_at": "Γ", "least_direct_gap_eV": 2.69, "least_direct_gap_at": "Γ", "band_gap_with_spin_orbit_eV": 2.65, "gap_type_with_spin_orbit": "indirect, but nearly direct", "least_direct_gap_with_spin_orbit_eV": 2.68}, "structure": {"cell": {"a": 6.752, "c": 7.404}, "sites": [["Rb", "2d", "1/3", "2/3", 0.4094], ["Hf", "1a", 0, 0, 0], ["As", "2d", "1/3", "2/3", 0.9371], ["S", "6g", 0.1089, 0.3358, 0.7866]], "relaxed_in": "r²SCAN+rVV10", "starting_structure": "a guess, made by putting other elements into another crystal's structure, and relaxing or resizing it with learned potentials"}, "ground_state": {"method": "r²SCAN+rVV10", "program": "dft", "energy_above_hull_meV_per_atom": 0, "band_gap_eV": 2.09, "band_gap_with_spin_orbit_eV": 2.08, "magnetic_order": "none"}, "run_times": {"this_property": ["HSE06 single point with band energies, 2 runs (11 atoms): 14 s (18 k-points, bands at 2 k-points) and 19 s (36 k-points, bands at 5 k-points) on 16 vCPUs (Intel Xeon).", "HSE06+SOC single point with band energies (11 atoms, 18 k-points, bands at 2 k-points): 80 s on 16 vCPUs (AMD EPYC).", "Together these used 30 vCPU-minutes."]}}